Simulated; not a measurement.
{"formula": "Pd6PtAg", "space_group": "Fm-3m", "property": "Bader charges", "method": {"name": "r²SCAN, with Bader's analysis of the density", "program": "our DFT code", "known_error": "In our tests on over 100 crystals, our DFT code's and VASP's mean charges of an element differed by 0.01 e in the median, and by about 0.3 e at most, in perchlorates, where our DFT code's match a calculation with all the electrons."}, "notes": ["A Bader charge is not an oxidation state: in a salt it's usually smaller, and in an alloy it also counts how the atoms share the space.", "Our own script averages the atoms' charges, and gives any maximum of the density on a bond between two like atoms of a non-metal or metalloid to those atoms.", "Electrons between the atoms, as in an electride, count as an atom's unless the density has a maximum there.", "The values leave out spin–orbit coupling."], "caution": "The crystal's structure or ground state is in some doubt; see the notes after the results.", "structure": {"cell": {"a": 7.869}, "sites": [["Pd", "24d", 0, 0.25, 0.25], ["Pt", "4a", 0, 0, 0], ["Ag", "4b", 0.5, 0.5, 0.5]], "relaxed_in": "r²SCAN", "starting_structure": "a guess, made by putting other elements into another crystal's structure, and relaxing or resizing it with learned potentials"}, "values": {"mean_charges_e": {"Pd": 0.01, "Pt": -0.25, "Ag": 0.18}, "mean_basin_volumes_Å3": {"Pd": 15.0, "Pt": 17.3, "Ag": 14.5}}, "ground_state": {"method": "r²SCAN", "program": "our DFT code", "energy_above_hull_meV_per_atom": 0, "magnetic_order": "ferromagnetic", "kind_of_order_is_decided_in_this_method": false}, "notes_on_the_results": {"notes": ["The remaining notes are on the crystal's structure and ground state.", "The magnetic order is undecided, since the lowest states are too close to rank with confidence. DFT often gives a metal weak moments that the real one lacks, so this one's may not be real."]}, "run_times": {"this_property": ["Our DFT code, r²SCAN single point with Bader charges (8 atoms, 9×9×9 k-mesh, spin-polarised): 33 s on 4 vCPUs (AMD EPYC)."]}}